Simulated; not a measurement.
{"material": "amorphous Si₃₈Sr₃₄La₂₈ oxide", "family": "silicate, aluminate and oxynitride glasses", "design": {"Al": 0, "Mg": 0, "Sr": 34, "La": 28, "Y": 0, "Sc": 0, "Ta": 0, "Ti": 0, "nitrogen": 0}, "nominal_atomic_percent": {"Si": 15.08, "Sr": 13.49, "La": 11.11, "O": 60.32}, "method": "One small cell of this glass, which a learned potential quenched from the melt. r²SCAN in the DFT code relaxed the atoms without spin, in a cell whose volume the potential had set, and HSE06 was run on the result. A gap lies between a cell's highest filled and lowest empty levels at Γ, so tail and defect states count. The formation energy is from the elements' crystals and O₂ and N₂ molecules, with no correction. The quench is many orders of magnitude faster than any real melt's, and the glass has no hydrogen or pores, so a deposited film may be denser or lighter. This composition may crystallise or unmix when it is really melted.", "check_against_measurements": "None of these values has been checked against measurements.", "atoms_in_the_cell": {"La": 8, "O": 47, "Si": 12, "Sr": 11}, "shows_crystalline_order": false, "formation_energy_ev_per_atom": -3.31, "r2scan_gap_ev": 4.489, "hse06_gap_ev": 5.553, "relaxation": {"converged": true, "steps": 5, "energy_change_ev": -0.086, "largest_force_left_ev_per_angstrom": 0.062}, "structure_from_the_learned_potential": {"cubic_cell_side_angstrom": 10.659, "positions_angstrom": {"La": [[2.428, 1.94, 7.855], [10.012, 4.431, 6.195], [4.214, 7.392, 2.915], [9.761, 2.382, 10.333], [0.856, 7.951, 6.485], [4.276, 9.233, 9.567], [10.317, 9.508, 10.292], [8.639, 0.851, 2.994]], "O": [[2.523, 5.354, 8.05], [3.529, 7.25, 0.429], [0.078, 4.174, 3.744], [7.413, 2.922, 9.932], [7.45, 9.64, 7.336], [5.553, 3.507, 8.151], [8.098, 4.086, 7.605], [6.259, 9.936, 0.176], [6.693, 5.489, 9.455], [7.926, 9.38, 2.384], [1.048, 8.053, 1.223], [3.288, 2.549, 10.088], [3.152, 3.538, 6.196], [3.757, 0.727, 3.798], [5.724, 1.422, 5.465], [3.25, 5.13, 2.799], [5.786, 5.511, 3.391], [4.7, 8.073, 7.492], [6.281, 1.235, 2.833], [1.5, 10.54, 6.351], [1.84, 8.368, 9.394], [4.697, 3.13, 3.735], [6.201, 7.651, 1.572], [6.745, 6.522, 6.347], [5.225, 4.037, 1.275], [1.184, 0.994, 9.797], [0.291, 0.755, 4.045], [9.905, 8.953, 7.957], [8.866, 3.201, 1.959], [5.33, 8.127, 4.893], [2.413, 8.318, 4.125], [9.482, 0.168, 6.077], [0.595, 3.737, 8.826], [3.305, 0.145, 0.563], [10.595, 6.162, 8.046], [9.914, 7.132, 5.291], [4.154, 0.346, 8.102], [1.665, 1.982, 1.564], [4.238, 5.928, 6.037], [0.527, 2.297, 6.18], [8.98, 5.77, 2.726], [1.596, 5.651, 5.667], [8.299, 8.207, 10.642], [1.422, 5.858, 10.319], [9.656, 0.524, 1.004], [9.065, 0.65, 8.706], [8.335, 3.832, 4.539]], "Si": [[4.733, 4.447, 2.753], [5.29, 7.21, 6.258], [6.968, 4.025, 8.786], [7.176, 8.851, 1.018], [5.161, 1.535, 3.954], [1.025, 5.283, 8.83], [8.938, 10.202, 7.511], [1.954, 7.393, 0.037], [2.886, 5.094, 6.428], [9.202, 4.219, 3.198], [2.356, 1.452, 0.221], [0.305, 0.766, 5.666]], "Sr": [[5.525, 1.658, 0.577], [3.966, 9.985, 5.803], [6.417, 1.165, 7.766], [7.747, 7.427, 4.133], [4.16, 4.895, 9.933], [8.046, 7.219, 8.257], [1.886, 10.235, 2.64], [6.13, 4.122, 5.702], [2.072, 2.894, 3.812], [7.268, 5.459, 1.107], [0.728, 6.502, 3.306]]}}, "structure_relaxed_by_dft": {"cubic_cell_side_angstrom": 10.659, "positions_angstrom": {"La": [[2.426, 1.929, 7.87], [9.99, 4.412, 6.196], [4.182, 7.394, 2.958], [9.751, 2.382, 10.312], [0.9, 7.953, 6.45], [4.289, 9.223, 9.58], [10.33, 9.513, 10.281], [8.653, 0.913, 3.006]], "O": [[2.52, 5.384, 8.041], [3.534, 7.239, 0.419], [0.049, 4.167, 3.763], [7.413, 2.934, 9.907], [7.478, 9.623, 7.311], [5.549, 3.513, 8.147], [8.077, 4.074, 7.574], [6.269, 9.941, 0.197], [6.713, 5.496, 9.446], [7.98, 9.434, 2.392], [1.085, 8.055, 1.235], [3.284, 2.54, 10.089], [3.154, 3.524, 6.218], [3.781, 0.684, 3.797], [5.726, 1.429, 5.453], [3.219, 5.136, 2.813], [5.753, 5.5, 3.39], [4.707, 8.037, 7.511], [6.284, 1.279, 2.825], [1.531, 10.57, 6.33], [1.85, 8.373, 9.395], [4.65, 3.122, 3.732], [6.241, 7.689, 1.656], [6.733, 6.5, 6.346], [5.188, 4.043, 1.273], [1.19, 0.985, 9.81], [0.302, 0.775, 4.042], [9.939, 8.958, 7.959], [8.886, 3.224, 1.931], [5.309, 8.117, 4.918], [2.367, 8.304, 4.181], [9.504, 0.125, 6.049], [0.595, 3.75, 8.825], [3.312, 0.133, 0.552], [10.584, 6.161, 8.028], [9.927, 7.154, 5.28], [4.177, 0.332, 8.106], [1.702, 1.964, 1.595], [4.22, 5.917, 6.029], [0.486, 2.289, 6.209], [8.952, 5.77, 2.757], [1.579, 5.618, 5.642], [8.303, 8.225, 10.647], [1.396, 5.872, 10.316], [9.654, 0.564, 0.996], [9.064, 0.654, 8.667], [8.31, 3.77, 4.514]], "Si": [[4.695, 4.443, 2.752], [5.282, 7.189, 6.268], [6.963, 4.036, 8.769], [7.202, 8.875, 1.044], [5.156, 1.532, 3.945], [1.024, 5.298, 8.822], [8.964, 10.182, 7.499], [1.965, 7.401, 0.033], [2.872, 5.083, 6.42], [9.183, 4.215, 3.198], [2.363, 1.446, 0.236], [0.316, 0.771, 5.66]], "Sr": [[5.531, 1.659, 0.57], [3.973, 9.973, 5.82], [6.455, 1.156, 7.742], [7.741, 7.47, 4.148], [4.157, 4.885, 9.915], [8.073, 7.221, 8.237], [1.892, 10.232, 2.66], [6.111, 4.104, 5.689], [2.047, 2.894, 3.817], [7.237, 5.484, 1.127], [0.727, 6.473, 3.281]]}}, "run_times": ["a learned potential's quench at 7 K/ps in LAMMPS, 4 melts to a run, 4 runs (396 to 398 atoms): 2,608 to 3,420 s each on 4 vCPUs (AMD EPYC).", "a learned potential's quench of 6 small cells in LAMMPS (78 atoms): 212 s on 4 vCPUs (AMD EPYC).", "r²SCAN relaxation, 6 runs (78 to 83 atoms): 20 to 152 s each on 16 vCPUs (AMD EPYC, Intel Xeon).", "r²SCAN single point, 6 runs (78 to 83 atoms): 9 to 15 s each on 16 vCPUs (AMD EPYC, Intel Xeon).", "HSE06 single point, 6 runs (78 to 83 atoms): 18 to 40 s each on 16 vCPUs (AMD EPYC, Intel Xeon)."]}